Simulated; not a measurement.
{"series": "Adsorption of the dimethylaminosilanes on hydroxylated wurtzite ZnO(10-10), with 3.0 terminal OH, 3.0 bridging OH and 3.0 H₂O per nm²", "what_changes": "the number of amino groups", "about": "These values are gathered from the members' own records, and the series may have further members that aren't given here. A pair of members is compared in the methods that have both. The methods disagree on it if two put it in opposite orders, each by more than any stated margin, and it's otherwise too close to tell if one is within that margin. Signs are counted likewise. A percentage is null where the mean size is within the margin. Agreement between methods doesn't show that they're right.", "quantities": [{"quantity": "adsorption energy, in eV", "methods_and_checks": ["Plane-wave PAW DFT, with one adsorbate in a periodic slab's cell. A learned potential proposed the poses, r²SCAN+rVV10 relaxed the best, and the other functionals took its lowest structure, which they relaxed again on metals and left as it was elsewhere, so another form may be lower in them. Each value is for the lowest structure found in which the adsorbate stays whole, counted from the clean slab and the free adsorbate, and is negative for binding. A member that reacted in every start, or in effect in its lowest structure, is missing. Reactions weren't searched for and no barrier was calculated, so a member with no remark on a lower product may be only metastable too. Members can also differ in their cell, as each one's coverage shows, and unlike surfaces in their slab's thickness and in how fully they're ended."], "members": [{"member": "SiH4", "note": "0.7 per nm²; no bond to the surface; its class is unchecked against measurements", "r²SCAN+rVV10": -0.32, "rev-vdW-DF2": -0.25, "RPBE-D3": -0.32, "HSE06-D3": -0.34, "ωB97M-V": -0.32}, {"member": "SiH3(NMe2)", "note": "0.7 per nm²; hydrogen-bonded; the search also met a lower product of a reaction, at -0.82 eV in r²SCAN+rVV10; its class is unchecked against measurements", "r²SCAN+rVV10": -0.59, "rev-vdW-DF2": -0.5, "RPBE-D3": -0.57, "HSE06-D3": -0.59, "ωB97M-V": -0.57}, {"member": "SiH(NMe2)3", "note": "0.7 per nm²; hydrogen-bonded; its class is unchecked against measurements", "r²SCAN+rVV10": -0.86, "rev-vdW-DF2": -0.7, "RPBE-D3": -0.79, "HSE06-D3": -0.81, "ωB97M-V": -0.82}], "agreement": {"margin": 0.05, "all methods": {"on_each_member's_sign": {"agree": 3, "disagree": 0}, "on_each_pair's_order": {"agree": 3, "disagree": 0}}, "rev-vdW-DF2 against r²SCAN+rVV10": {"on_each_member's_sign": {"agree": 3, "disagree": 0}, "on_each_pair's_order": {"agree": 3, "disagree": 0}, "mean_difference": 0.107, "mean_absolute_difference_as_percent_of_the_mean_size": 18.1, "mean_absolute_difference_in_changes_between_members_as_percent_of_their_mean_size": 16.7}, "RPBE-D3 against r²SCAN+rVV10": {"on_each_member's_sign": {"agree": 3, "disagree": 0}, "on_each_pair's_order": {"agree": 3, "disagree": 0}, "mean_difference": 0.03, "mean_absolute_difference_as_percent_of_the_mean_size": 5.1, "mean_absolute_difference_in_changes_between_members_as_percent_of_their_mean_size": 13.0}, "HSE06-D3 against r²SCAN+rVV10": {"on_each_member's_sign": {"agree": 3, "disagree": 0}, "on_each_pair's_order": {"agree": 3, "disagree": 0}, "mean_difference": 0.01, "mean_absolute_difference_as_percent_of_the_mean_size": 4.0, "mean_absolute_difference_in_changes_between_members_as_percent_of_their_mean_size": 13.0}, "ωB97M-V against r²SCAN+rVV10": {"on_each_member's_sign": {"agree": 3, "disagree": 0}, "on_each_pair's_order": {"agree": 3, "disagree": 0}, "mean_difference": 0.02, "mean_absolute_difference_as_percent_of_the_mean_size": 3.4, "mean_absolute_difference_in_changes_between_members_as_percent_of_their_mean_size": 7.4}}}]}